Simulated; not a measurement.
{"formula": "LaNi4Zn", "space_group": "Cmmm", "property": "plasma frequency and Fermi velocity", "method": {"name": "r²SCAN", "program": "The DFT code and BoltzTraP2 26.3.1", "known_error": "In our tests on 28 metals, its plasma frequencies missed the measured ones by 13% in the median and were mostly too high, most of all in the magnets Fe and FeSn, at 1.7 and 2.6 times the measured."}, "notes": ["BoltzTraP2 interpolated the bands from 981 irreducible k-points. The sums over the Fermi surface are at 300 K, without spin–orbit coupling. The plasma frequency is Drude's, unscreened. All electrons are taken to have one mean free path λ, which isn't calculated. Correlations that make electrons heavier are left out."], "values": {"plasma_frequency_eV": 4.16, "rms_fermi_velocity_1e5_m_per_s": 3.88, "resistivity_times_mean_free_path_1e-16_ohm_m2": 11.6, "lowest_plasma_frequency_eV": 3.93, "highest_plasma_frequency_eV": 4.47, "resistivity_times_mean_free_path_along_best_axis_1e-16_ohm_m2": 10.1, "resistivity_times_mean_free_path_along_worst_axis_1e-16_ohm_m2": 13.1}, "structure": {"cell": {"a": 5.021, "b": 8.618, "c": 4.017}, "sites": [["La", "2a", 0, 0, 0], ["Ni", "4f", 0.25, 0.25, 0.5], ["Ni", "4i", 0, 0.3231, 0], ["Zn", "2c", 0.5, 0, 0.5]], "relaxed_in": "r²SCAN", "starting_structure": "a guess, made by putting other elements into another crystal's structure, and relaxing or resizing it with learned potentials"}, "ground_state": {"method": "r²SCAN", "program": "dft", "energy_above_hull_meV_per_atom": 0, "magnetic_order": "none"}, "notes_on_the_results": {"notes": ["The plasma frequency is 4.47 eV along c, 4.05 along b and 3.93 along a, with a root mean square of 4.16. On their own k-mesh, these sums have 0.64 states per eV and atom at the Fermi level.", "The resistivity times λ is 10.1 × 10⁻¹⁶ Ω m² along c, 11.9 along a and 13.1 along b, with a harmonic mean of 11.6."]}, "run_times": {"this_property": ["r²SCAN single point with band energies, 3 runs (6 atoms, 504 k-points): from 18 s (bands at 150 k-points) to 25 s (bands at 320 k-points) on 4 vCPUs (AMD EPYC), summing to 67 s.", "r²SCAN single point with band energies, 2 runs (6 atoms, 504 k-points): 8 s (bands at 381 k-points) and 13 s (bands at 981 k-points) on 16 vCPUs (AMD EPYC).", "BoltzTraP2, band interpolation and Boltzmann transport, 3 runs (6 atoms, 6 bands): from 5 s (150 irreducible k-points) to 7 s (981 irreducible k-points) on 4 vCPUs (Intel Xeon), summing to 17 s.", "Together these used 11 vCPU-minutes."]}}